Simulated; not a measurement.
{"series": "Thermal ALD on Mo(110) from MoCl5", "what_changes": "the co-reactant", "about": "These values are gathered from the members' own records, and the series may have further members that aren't given here. A pair of members is compared in the methods that have both. The methods disagree on it if two put it in opposite orders, each by more than any stated margin, and it's otherwise too close to tell if one is within that margin. Signs are counted likewise. A percentage is null where the mean size is within the margin. Agreement between methods doesn't show that they're right.", "quantities": [{"quantity": "the lowest temperature at which the film grows, limited or not, in K", "methods_and_checks": ["Our own mean-field simulations of thermal ALD on one face of the film, every 25 °C from 50 to 650 °C, with rate constants from plane-wave DFT: rev-vdW-DF2's structures and vibrations, and each functional's single points. Doses are 10 Pa of the precursor for 2 s and 100 Pa of each co-reactant for 10 s. optB88-vdW is close kin to rev-vdW-DF2, and RPBE has no dispersion, which can give a molecule a false barrier to landing. The model has only the film's own surface and buries free carbon only where a quantity says so, so it can miss the decomposition that ends a real window. It assumes that by-products never return, so that an uphill cycle can run, that a dose of Si or B limits itself, and that just one layer of a compound film can react in a cycle, and mixes freely. It also assumes that H and a co-reactant's own species don't crowd the precursor's, though in DFT's layers they do. Many windows rest on that, so a note gives rev-vdW-DF2's value with shared crowding where it differs. Each cycle has its own list of steps, whose choice can change a carbon-bearing precursor's growth hundreds of times, and decide whether there is any. A full layer can jam, since a step's products need their whole size in it, which can give a false lack of growth. Growth can be very sensitive to those sizes: making one residue 7% smaller cut one cycle's a hundredfold, and giving fragments that differ only in H their own sizes, in place of one, moved some onsets by over 200 K, in several functionals alike. Growth counts as the film's where it's near its composition, the precursor doesn't go on depositing with its residues, and no one foreign solid stays favoured, with over one atom a nm² of its foreign elements on the face, through all the doses (in unlimited growth, the precursor's) of the last cycle, or of most of the last ones where they swing. One usually is after some dose, so a real film may be impure. Growth doesn't count as self-limited where a longer dose of the precursor, or of a co-reactant with Al or Zn, was found to raise the deposit steeply, to several layers. All four functionals put every checked deposition from a halide, a carbonyl or RuO4 too far uphill, by about half of its enthalpy's mean size, so a lack of growth, or etching, may be false even where they agree. This model missed our pass mark against published processes (70% of each outcome right, and temperatures within 50 K, better than guessing their median and 75% in order). So did an earlier version, whose cases guided its changes. It ran at its own doses, on flat faces, and is fitted to no case, but wasn't built blind to any. Growth counted, self-limited or not, at any temperature that the paper tried, unless one foreign solid stayed favoured. The figures are rev-vdW-DF2's. Its new cases are too few for a pass. Of 6 processes that grew the metal, it grew it in 3, but all of those are just old cases with one more dose. In 6 that grew an oxide or a nitride, it grew no metal, but nothing else either. For 7 precursors, its temperatures of decomposition were a mean 219 K from the published ones (42% of the absolute temperature; +162 K with its sign), or 120 K (23%; +40 K) if their carbon can become graphite, against 85 K for guessing their median. Many of the published ones are only upper bounds, and one is disputed. On the old cases, which are no test of the changes, it grew the metal in 19 of the 24 that did (RPBE in 4, and rev-vdW-DF2 in 2 if every adsorbate crowds every other), and wrongly in 3 of the 11 that didn't. It was off by 78 K (16%; +58 K) in 18 lowest reported temperatures of growth, against 47 K for guessing, and by 267 K (50%; +255 K) in 8 of decomposition, or 126 K (24%; +37 K) with graphite, against 86 K. Temperatures outside 50 to 650 °C count as those ends, and without graphite 9 of the 15 precursors didn't decompose below 650 °C. Most of the processes that grew the metal burn the ligands of Ru, Rh or Ir, and none confirms the model's growth from a chloride, or of a silicide or an aluminide. The model also missed our pass mark on published processes for Co, Cu, Ni, Pt, W and four nitrides, with no silicide or aluminide among them. They were listed beforehand, but the model was then changed after runs on closely related cycles, and a few weren't calculated. In rev-vdW-DF2 it grew the metal in 13 of 15 that did (7 if every adsorbate crowds every other, and 4 in RPBE), though two of those were only a Cu precursor's own decomposition. The count stayed at 13 until more of nitrogen's steps were added, which made it 14, but that came after these results had been seen, so the gain is no test. It grew the metal in just 2 of 12 more that had been set aside as poorer tests. It grew a conducting nitride in 2 of 10 that did, and only from 450 °C. Of 28 that gave an oxide, another nitride or nothing, it wrongly grew the conductor in 11 (4 with that crowding), and nothing in 14. With O₂ or O₃ as the only co-reactant, all 12 processes of Co, Cu, Ni and W really gave oxides, but it gave the metal in 7. It was off by a mean 122 K (23% of the absolute temperature; +89 K with its sign) in 11 lowest reported temperatures of growth, most of all on the nitrides, against 79 K for guessing their median. In 11 temperatures of decomposition, many only bounds and none on Cu or Ni, it was off by 264 K (51%; +264 K), or 135 K (26%; +84 K) with graphite, against 66 K. Those figures count as 650 °C the 2 that didn't grow below that, and the 7 that didn't decompose (1 with graphite)."], "members": [{"member": "(CH3)2NNH2", "note": "None up to 923 K in rev-vdW-DF2, r²SCAN+rVV10, optB88-vdW and RPBE. MoCl4 leaves as fast as its vapour pressure in the model allows at 50 °C in optB88-vdW. That rate is an upper bound, and the pressure can be several powers of ten off, so any etching, onset or end of growth there is unsure. Up to 400 °C the film is etched as MoCl4 in only some functionals (400 °C in RPBE), so that may be their error."}, {"member": "(CH3)3CNH2", "note": "None up to 923 K in rev-vdW-DF2, r²SCAN+rVV10, optB88-vdW and RPBE. MoCl4 leaves as fast as its vapour pressure in the model allows at 50 °C in optB88-vdW. That rate is an upper bound, and the pressure can be several powers of ten off, so any etching, onset or end of growth there is unsure. Up to 400 °C the film is etched as MoCl4 in only some functionals (400 °C in RPBE), so that may be their error."}, {"member": "Al(CH3)3", "note": "None up to 923 K in rev-vdW-DF2, r²SCAN+rVV10, optB88-vdW and RPBE. MoCl4 leaves as fast as its vapour pressure in the model allows at 50 °C in optB88-vdW. That rate is an upper bound, and the pressure can be several powers of ten off, so any etching, onset or end of growth there is unsure."}, {"member": "AlH3(N(CH3)3)", "note": "None up to 923 K in rev-vdW-DF2, optB88-vdW and RPBE. With shared crowding, 698 K. The cycles already deposit from 348 K in rev-vdW-DF2 (solid MoC), 323 K in optB88-vdW (solid MoC) and 373 K in RPBE (solid Mo2C), and only the favouring of that solid keeps this from counting. How much of it would form wasn't calculated. No calculated solid limits how fast AlHCl2 can leave, so that volatility is assumed. AlCl3 or MoCl4 leaves as fast as its vapour pressure in the model allows at 50 and 100 °C in optB88-vdW. That rate is an upper bound, and the pressure can be several powers of ten off, so any etching, onset or end of growth there is unsure. ", "r²SCAN+rVV10": 398.0}, {"member": "B2H6", "note": "With shared crowding, 723 K. At 350 °C rev-vdW-DF2 favours solid MoCl2 after MoCl5, by 0.40 eV an atom; and B after B2H6, by 2.55 eV an atom. The model keeps such atoms on top, for another dose to remove, so a real film may be less pure, or that solid. MoCl4 leaves as fast as its vapour pressure in the model allows at 50 to 75 °C in optB88-vdW. That rate is an upper bound, and the pressure can be several powers of ten off, so any etching, onset or end of growth there is unsure.", "rev-vdW-DF2": 548.0, "r²SCAN+rVV10": 573.0, "optB88-vdW": 573.0, "RPBE": 498.0}, {"member": "CH3CH(CH3)OH", "note": "None up to 923 K in rev-vdW-DF2, r²SCAN+rVV10, optB88-vdW and RPBE. MoCl4 leaves as fast as its vapour pressure in the model allows at 50 °C in optB88-vdW. That rate is an upper bound, and the pressure can be several powers of ten off, so any etching, onset or end of growth there is unsure. Up to 400 °C the film is etched as MoCl4 in only some functionals (400 °C in RPBE), so that may be their error."}, {"member": "CH3CH2I and then H2", "note": "With shared crowding, 773 K. At 425 °C rev-vdW-DF2 favours solid MoCl2 after MoCl5, by 0.36 eV an atom; and MoCl2 after CH3CH2I, by 0.08 eV an atom. The model keeps such atoms on top, for another dose to remove, so a real film may be less pure, or that solid. MoCl4 leaves as fast as its vapour pressure in the model allows at 50 °C in optB88-vdW. That rate is an upper bound, and the pressure can be several powers of ten off, so any etching, onset or end of growth there is unsure.", "rev-vdW-DF2": 698.0, "r²SCAN+rVV10": 773.0, "optB88-vdW": 698.0, "RPBE": 623.0}, {"member": "CH3CH2OH", "note": "None up to 923 K in rev-vdW-DF2, r²SCAN+rVV10, optB88-vdW and RPBE. MoCl4 leaves as fast as its vapour pressure in the model allows at 50 °C in optB88-vdW. That rate is an upper bound, and the pressure can be several powers of ten off, so any etching, onset or end of growth there is unsure. Up to 400 °C the film is etched as MoCl4 in only some functionals (400 °C in RPBE), so that may be their error."}, {"member": "CH3OH", "note": "None up to 923 K in rev-vdW-DF2, r²SCAN+rVV10, optB88-vdW and RPBE. The cycles already deposit from 898 K in rev-vdW-DF2 (solid MoC) and 898 K in optB88-vdW (solid C), and only the favouring of that solid keeps this from counting. How much of it would form wasn't calculated. MoCl4 leaves as fast as its vapour pressure in the model allows at 50 °C in optB88-vdW. That rate is an upper bound, and the pressure can be several powers of ten off, so any etching, onset or end of growth there is unsure. Up to 400 °C the film is etched as MoCl4 in only some functionals (400 °C in RPBE), so that may be their error."}, {"member": "H2", "note": "With shared crowding, 773 K. At 425 °C rev-vdW-DF2 favours solid MoCl2 after MoCl5, by 0.36 eV an atom. The model keeps such atoms on top, for another dose to remove, so a real film may be less pure, or that solid. MoCl4 leaves as fast as its vapour pressure in the model allows at 50 °C in optB88-vdW. That rate is an upper bound, and the pressure can be several powers of ten off, so any etching, onset or end of growth there is unsure.", "rev-vdW-DF2": 698.0, "r²SCAN+rVV10": 773.0, "optB88-vdW": 698.0, "RPBE": 623.0}, {"member": "H2O", "note": "None up to 923 K in rev-vdW-DF2, r²SCAN+rVV10, optB88-vdW and RPBE. MoCl4 leaves as fast as its vapour pressure in the model allows at 50 °C in optB88-vdW. That rate is an upper bound, and the pressure can be several powers of ten off, so any etching, onset or end of growth there is unsure. Up to 400 °C the film is etched as MoCl4 in only some functionals (375 °C in RPBE), so that may be their error. Up to 400 °C the film is etched as MoO2Cl2 in only some functionals (400 °C in RPBE), so that may be their error. Near or below the simulated amounts of O*, DFT's layers rebuild the face or react, so their saturation is unsure, and a real face may go on reacting."}, {"member": "HCHO", "note": "None up to 923 K in r²SCAN+rVV10, optB88-vdW and RPBE. With shared crowding, none. At 550 °C rev-vdW-DF2 favours solid MoCl2 after MoCl5, by 0.29 eV an atom; and C after HCHO, by 0.73 eV an atom. The model keeps such atoms on top, for another dose to remove, so a real film may be less pure, or that solid. MoCl4 leaves as fast as its vapour pressure in the model allows at 50 °C in optB88-vdW. That rate is an upper bound, and the pressure can be several powers of ten off, so any etching, onset or end of growth there is unsure. Near or below the simulated amounts of O*, DFT's layers rebuild the face or react, so their saturation is unsure, and a real face may go on reacting.", "rev-vdW-DF2": 823.0}, {"member": "HCOOH", "note": "None up to 923 K in rev-vdW-DF2, r²SCAN+rVV10, optB88-vdW and RPBE. MoCl4 leaves as fast as its vapour pressure in the model allows at 50 °C in optB88-vdW. That rate is an upper bound, and the pressure can be several powers of ten off, so any etching, onset or end of growth there is unsure. Up to 400 °C the film is etched as MoCl4 in only some functionals (375 °C in RPBE), so that may be their error. Up to 400 °C the film is etched as MoO2Cl2 in only some functionals (400 °C in RPBE), so that may be their error."}, {"member": "HI and then H2", "note": "With shared crowding, 923 K. At 350 °C rev-vdW-DF2 favours solid MoCl2 after MoCl5, by 0.40 eV an atom. The model keeps such atoms on top, for another dose to remove, so a real film may be less pure, or that solid. MoCl4 leaves as fast as its vapour pressure in the model allows at 50 °C in optB88-vdW. That rate is an upper bound, and the pressure can be several powers of ten off, so any etching, onset or end of growth there is unsure.", "rev-vdW-DF2": 548.0, "r²SCAN+rVV10": 573.0, "optB88-vdW": 573.0, "RPBE": 523.0}, {"member": "N2H4", "note": "None up to 923 K in rev-vdW-DF2, r²SCAN+rVV10, optB88-vdW and RPBE. MoCl4 leaves as fast as its vapour pressure in the model allows at 50 °C in optB88-vdW. That rate is an upper bound, and the pressure can be several powers of ten off, so any etching, onset or end of growth there is unsure. Up to 400 °C the film is etched as MoCl4 in only some functionals (375 to 400 °C in RPBE), so that may be their error. Near or below the simulated amounts of NH* and N*, DFT's layers rebuild the face or react, so their saturation is unsure, and a real face may go on reacting."}, {"member": "NH3", "note": "None up to 923 K in rev-vdW-DF2, r²SCAN+rVV10, optB88-vdW and RPBE. MoCl4 leaves as fast as its vapour pressure in the model allows at 50 °C in optB88-vdW. That rate is an upper bound, and the pressure can be several powers of ten off, so any etching, onset or end of growth there is unsure. Up to 400 °C the film is etched as MoCl4 in only some functionals (375 to 400 °C in RPBE), so that may be their error."}, {"member": "NH3 and then H2", "note": "With shared crowding, 773 K. The cycles already deposit from 698 K in rev-vdW-DF2 (solid Mo2N) and 698 K in optB88-vdW (solid Mo2N), and only the favouring of that solid keeps this from counting. How much of it would form wasn't calculated. MoCl4 leaves as fast as its vapour pressure in the model allows at 50 °C in optB88-vdW. That rate is an upper bound, and the pressure can be several powers of ten off, so any etching, onset or end of growth there is unsure.", "rev-vdW-DF2": 723.0, "r²SCAN+rVV10": 773.0, "optB88-vdW": 723.0, "RPBE": 623.0}, {"member": "O2", "note": "None up to 923 K in rev-vdW-DF2, r²SCAN+rVV10, optB88-vdW and RPBE. MoCl4 leaves as fast as its vapour pressure in the model allows at 50 °C in optB88-vdW. That rate is an upper bound, and the pressure can be several powers of ten off, so any etching, onset or end of growth there is unsure. Near or below the simulated amounts of O*, DFT's layers rebuild the face or react, so their saturation is unsure, and a real face may go on reacting."}, {"member": "O2 and then CH3OH", "note": "None up to 923 K in rev-vdW-DF2, r²SCAN+rVV10, optB88-vdW and RPBE. MoCl4 leaves as fast as its vapour pressure in the model allows at 50 °C in optB88-vdW. That rate is an upper bound, and the pressure can be several powers of ten off, so any etching, onset or end of growth there is unsure. Near or below the simulated amounts of O*, DFT's layers rebuild the face or react, so their saturation is unsure, and a real face may go on reacting."}, {"member": "O2 and then H2", "note": "None up to 923 K in rev-vdW-DF2, r²SCAN+rVV10, optB88-vdW and RPBE. MoCl4 leaves as fast as its vapour pressure in the model allows at 50 °C in optB88-vdW. That rate is an upper bound, and the pressure can be several powers of ten off, so any etching, onset or end of growth there is unsure. Near or below the simulated amounts of O*, DFT's layers rebuild the face or react, so their saturation is unsure, and a real face may go on reacting."}, {"member": "O2 and then NH3", "note": "None up to 923 K in rev-vdW-DF2, r²SCAN+rVV10, optB88-vdW and RPBE. MoCl4 leaves as fast as its vapour pressure in the model allows at 50 °C in optB88-vdW. That rate is an upper bound, and the pressure can be several powers of ten off, so any etching, onset or end of growth there is unsure. Near or below the simulated amounts of O*, DFT's layers rebuild the face or react, so their saturation is unsure, and a real face may go on reacting."}, {"member": "Si2H6", "note": "With shared crowding, 773 K. At 400 °C rev-vdW-DF2 favours solid MoCl2 after MoCl5, by 0.37 eV an atom; and MoSi2 after Si2H6, by 0.58 eV an atom. The model keeps such atoms on top, for another dose to remove, so a real film may be less pure, or that solid. MoCl4 leaves as fast as its vapour pressure in the model allows at 50 to 75 °C in optB88-vdW. That rate is an upper bound, and the pressure can be several powers of ten off, so any etching, onset or end of growth there is unsure. ", "rev-vdW-DF2": 648.0, "r²SCAN+rVV10": 698.0, "optB88-vdW": 348.0, "RPBE": 648.0}, {"member": "SiH(CH3)3", "note": "None up to 923 K in rev-vdW-DF2, r²SCAN+rVV10, optB88-vdW and RPBE. MoCl4 leaves as fast as its vapour pressure in the model allows at 50 °C in optB88-vdW. That rate is an upper bound, and the pressure can be several powers of ten off, so any etching, onset or end of growth there is unsure. Near or below the simulated amounts of C*, DFT's layers rebuild the face or react, so their saturation is unsure, and a real face may go on reacting."}, {"member": "SiH4", "note": "With shared crowding, 773 K. The cycles already deposit from 323 K in optB88-vdW (solid MoSi2), and only the favouring of that solid keeps this from counting. How much of it would form wasn't calculated. At 250 °C rev-vdW-DF2 favours solid MoCl2 after MoCl5, by 0.47 eV an atom; and Si after SiH4, by 2.67 eV an atom. The model keeps such atoms on top, for another dose to remove, so a real film may be less pure, or that solid. MoCl4 leaves as fast as its vapour pressure in the model allows at 50 to 75 °C in optB88-vdW. That rate is an upper bound, and the pressure can be several powers of ten off, so any etching, onset or end of growth there is unsure. ", "rev-vdW-DF2": 348.0, "r²SCAN+rVV10": 348.0, "optB88-vdW": 373.0, "RPBE": 348.0}, {"member": "Zn(C2H5)2", "note": "None up to 923 K in rev-vdW-DF2, r²SCAN+rVV10, optB88-vdW and RPBE. MoCl4 or Zn leaves as fast as its vapour pressure in the model allows at 275 to 300 °C in r²SCAN+rVV10; 50 °C in optB88-vdW. That rate is an upper bound, and the pressure can be several powers of ten off, so any etching, onset or end of growth there is unsure."}, {"member": "chd", "note": "None up to 923 K in rev-vdW-DF2, r²SCAN+rVV10, optB88-vdW and RPBE. MoCl4 leaves as fast as its vapour pressure in the model allows at 50 °C in optB88-vdW. That rate is an upper bound, and the pressure can be several powers of ten off, so any etching, onset or end of growth there is unsure. Up to 400 °C the film is etched as MoCl4 in only some functionals (400 °C in RPBE), so that may be their error."}], "agreement": {"margin": 25.0, "all methods but RPBE": {"on_each_member's_sign": {"agree": 7, "disagree": 0}, "on_each_pair's_order": {"agree": 14, "disagree": 2, "too_close_to_tell": 5}}, "all methods": {"on_each_member's_sign": {"agree": 7, "disagree": 0}, "on_each_pair's_order": {"agree": 11, "disagree": 2, "too_close_to_tell": 8}}, "rev-vdW-DF2 against r²SCAN+rVV10": {"on_each_member's_sign": {"agree": 7, "disagree": 0}, "on_each_pair's_order": {"agree": 17, "disagree": 0, "too_close_to_tell": 4}, "mean_difference": -42.9, "mean_absolute_difference_as_percent_of_the_mean_size": 6.7, "mean_absolute_difference_in_changes_between_members_as_percent_of_their_mean_size": 18.7}, "optB88-vdW against r²SCAN+rVV10": {"on_each_member's_sign": {"agree": 7, "disagree": 0}, "on_each_pair's_order": {"agree": 14, "disagree": 2, "too_close_to_tell": 5}, "mean_difference": -75.0, "mean_absolute_difference_as_percent_of_the_mean_size": 12.7, "mean_absolute_difference_in_changes_between_members_as_percent_of_their_mean_size": 72.0}, "RPBE against r²SCAN+rVV10": {"on_each_member's_sign": {"agree": 7, "disagree": 0}, "on_each_pair's_order": {"agree": 14, "disagree": 0, "too_close_to_tell": 7}, "mean_difference": -89.3, "mean_absolute_difference_as_percent_of_the_mean_size": 13.9, "mean_absolute_difference_in_changes_between_members_as_percent_of_their_mean_size": 40.0}}}, {"quantity": "the width of the film's window of self-limited growth up to 400 °C, in K (25 for each temperature in it)", "methods_and_checks": ["Our own mean-field simulations of thermal ALD on one face of the film, every 25 °C from 50 to 650 °C, with rate constants from plane-wave DFT: rev-vdW-DF2's structures and vibrations, and each functional's single points. Doses are 10 Pa of the precursor for 2 s and 100 Pa of each co-reactant for 10 s. optB88-vdW is close kin to rev-vdW-DF2, and RPBE has no dispersion, which can give a molecule a false barrier to landing. The model has only the film's own surface and buries free carbon only where a quantity says so, so it can miss the decomposition that ends a real window. It assumes that by-products never return, so that an uphill cycle can run, that a dose of Si or B limits itself, and that just one layer of a compound film can react in a cycle, and mixes freely. It also assumes that H and a co-reactant's own species don't crowd the precursor's, though in DFT's layers they do. Many windows rest on that, so a note gives rev-vdW-DF2's value with shared crowding where it differs. Each cycle has its own list of steps, whose choice can change a carbon-bearing precursor's growth hundreds of times, and decide whether there is any. A full layer can jam, since a step's products need their whole size in it, which can give a false lack of growth. Growth can be very sensitive to those sizes: making one residue 7% smaller cut one cycle's a hundredfold, and giving fragments that differ only in H their own sizes, in place of one, moved some onsets by over 200 K, in several functionals alike. Growth counts as the film's where it's near its composition, the precursor doesn't go on depositing with its residues, and no one foreign solid stays favoured, with over one atom a nm² of its foreign elements on the face, through all the doses (in unlimited growth, the precursor's) of the last cycle, or of most of the last ones where they swing. One usually is after some dose, so a real film may be impure. Growth doesn't count as self-limited where a longer dose of the precursor, or of a co-reactant with Al or Zn, was found to raise the deposit steeply, to several layers. All four functionals put every checked deposition from a halide, a carbonyl or RuO4 too far uphill, by about half of its enthalpy's mean size, so a lack of growth, or etching, may be false even where they agree. This model missed our pass mark against published processes (70% of each outcome right, and temperatures within 50 K, better than guessing their median and 75% in order). So did an earlier version, whose cases guided its changes. It ran at its own doses, on flat faces, and is fitted to no case, but wasn't built blind to any. Growth counted, self-limited or not, at any temperature that the paper tried, unless one foreign solid stayed favoured. The figures are rev-vdW-DF2's. Its new cases are too few for a pass. Of 6 processes that grew the metal, it grew it in 3, but all of those are just old cases with one more dose. In 6 that grew an oxide or a nitride, it grew no metal, but nothing else either. For 7 precursors, its temperatures of decomposition were a mean 219 K from the published ones (42% of the absolute temperature; +162 K with its sign), or 120 K (23%; +40 K) if their carbon can become graphite, against 85 K for guessing their median. Many of the published ones are only upper bounds, and one is disputed. On the old cases, which are no test of the changes, it grew the metal in 19 of the 24 that did (RPBE in 4, and rev-vdW-DF2 in 2 if every adsorbate crowds every other), and wrongly in 3 of the 11 that didn't. It was off by 78 K (16%; +58 K) in 18 lowest reported temperatures of growth, against 47 K for guessing, and by 267 K (50%; +255 K) in 8 of decomposition, or 126 K (24%; +37 K) with graphite, against 86 K. Temperatures outside 50 to 650 °C count as those ends, and without graphite 9 of the 15 precursors didn't decompose below 650 °C. Most of the processes that grew the metal burn the ligands of Ru, Rh or Ir, and none confirms the model's growth from a chloride, or of a silicide or an aluminide. The model also missed our pass mark on published processes for Co, Cu, Ni, Pt, W and four nitrides, with no silicide or aluminide among them. They were listed beforehand, but the model was then changed after runs on closely related cycles, and a few weren't calculated. In rev-vdW-DF2 it grew the metal in 13 of 15 that did (7 if every adsorbate crowds every other, and 4 in RPBE), though two of those were only a Cu precursor's own decomposition. The count stayed at 13 until more of nitrogen's steps were added, which made it 14, but that came after these results had been seen, so the gain is no test. It grew the metal in just 2 of 12 more that had been set aside as poorer tests. It grew a conducting nitride in 2 of 10 that did, and only from 450 °C. Of 28 that gave an oxide, another nitride or nothing, it wrongly grew the conductor in 11 (4 with that crowding), and nothing in 14. With O₂ or O₃ as the only co-reactant, all 12 processes of Co, Cu, Ni and W really gave oxides, but it gave the metal in 7. It was off by a mean 122 K (23% of the absolute temperature; +89 K with its sign) in 11 lowest reported temperatures of growth, most of all on the nitrides, against 79 K for guessing their median. In 11 temperatures of decomposition, many only bounds and none on Cu or Ni, it was off by 264 K (51%; +264 K), or 135 K (26%; +84 K) with graphite, against 66 K. Those figures count as 650 °C the 2 that didn't grow below that, and the 7 that didn't decompose (1 with graphite)."], "members": [{"member": "(CH3)2NNH2", "note": "MoCl4 leaves as fast as its vapour pressure in the model allows at 50 °C in optB88-vdW. That rate is an upper bound, and the pressure can be several powers of ten off, so any etching, onset or end of growth there is unsure. Up to 400 °C the film is etched as MoCl4 in only some functionals (400 °C in RPBE), so that may be their error.", "rev-vdW-DF2": 0.0, "r²SCAN+rVV10": 0.0, "optB88-vdW": 0.0, "RPBE": 0.0}, {"member": "(CH3)3CNH2", "note": "MoCl4 leaves as fast as its vapour pressure in the model allows at 50 °C in optB88-vdW. That rate is an upper bound, and the pressure can be several powers of ten off, so any etching, onset or end of growth there is unsure. Up to 400 °C the film is etched as MoCl4 in only some functionals (400 °C in RPBE), so that may be their error.", "rev-vdW-DF2": 0.0, "r²SCAN+rVV10": 0.0, "optB88-vdW": 0.0, "RPBE": 0.0}, {"member": "Al(CH3)3", "note": "MoCl4 leaves as fast as its vapour pressure in the model allows at 50 °C in optB88-vdW. That rate is an upper bound, and the pressure can be several powers of ten off, so any etching, onset or end of growth there is unsure.", "rev-vdW-DF2": 0.0, "r²SCAN+rVV10": 0.0, "optB88-vdW": 0.0, "RPBE": 0.0}, {"member": "AlH3(N(CH3)3)", "note": "No calculated solid limits how fast AlHCl2 can leave, so that volatility is assumed. AlCl3 or MoCl4 leaves as fast as its vapour pressure in the model allows at 50 and 100 °C in optB88-vdW. That rate is an upper bound, and the pressure can be several powers of ten off, so any etching, onset or end of growth there is unsure. ", "rev-vdW-DF2": 0.0, "r²SCAN+rVV10": 0.0, "optB88-vdW": 0.0, "RPBE": 0.0}, {"member": "B2H6", "note": "With shared crowding, 0 K. At 350 °C rev-vdW-DF2 favours solid MoCl2 after MoCl5, by 0.40 eV an atom; and B after B2H6, by 2.55 eV an atom. The model keeps such atoms on top, for another dose to remove, so a real film may be less pure, or that solid. MoCl4 leaves as fast as its vapour pressure in the model allows at 50 to 75 °C in optB88-vdW. That rate is an upper bound, and the pressure can be several powers of ten off, so any etching, onset or end of growth there is unsure.", "rev-vdW-DF2": 150.0, "r²SCAN+rVV10": 125.0, "optB88-vdW": 125.0, "RPBE": 200.0}, {"member": "CH3CH(CH3)OH", "note": "MoCl4 leaves as fast as its vapour pressure in the model allows at 50 °C in optB88-vdW. That rate is an upper bound, and the pressure can be several powers of ten off, so any etching, onset or end of growth there is unsure. Up to 400 °C the film is etched as MoCl4 in only some functionals (400 °C in RPBE), so that may be their error.", "rev-vdW-DF2": 0.0, "r²SCAN+rVV10": 0.0, "optB88-vdW": 0.0, "RPBE": 0.0}, {"member": "CH3CH2I and then H2", "note": "MoCl4 leaves as fast as its vapour pressure in the model allows at 50 °C in optB88-vdW. That rate is an upper bound, and the pressure can be several powers of ten off, so any etching, onset or end of growth there is unsure.", "rev-vdW-DF2": 0.0, "r²SCAN+rVV10": 0.0, "optB88-vdW": 0.0, "RPBE": 25.0}, {"member": "CH3CH2OH", "note": "MoCl4 leaves as fast as its vapour pressure in the model allows at 50 °C in optB88-vdW. That rate is an upper bound, and the pressure can be several powers of ten off, so any etching, onset or end of growth there is unsure. Up to 400 °C the film is etched as MoCl4 in only some functionals (400 °C in RPBE), so that may be their error.", "rev-vdW-DF2": 0.0, "r²SCAN+rVV10": 0.0, "optB88-vdW": 0.0, "RPBE": 0.0}, {"member": "CH3OH", "note": "MoCl4 leaves as fast as its vapour pressure in the model allows at 50 °C in optB88-vdW. That rate is an upper bound, and the pressure can be several powers of ten off, so any etching, onset or end of growth there is unsure. Up to 400 °C the film is etched as MoCl4 in only some functionals (400 °C in RPBE), so that may be their error.", "rev-vdW-DF2": 0.0, "r²SCAN+rVV10": 0.0, "optB88-vdW": 0.0, "RPBE": 0.0}, {"member": "H2", "note": "MoCl4 leaves as fast as its vapour pressure in the model allows at 50 °C in optB88-vdW. That rate is an upper bound, and the pressure can be several powers of ten off, so any etching, onset or end of growth there is unsure.", "rev-vdW-DF2": 0.0, "r²SCAN+rVV10": 0.0, "optB88-vdW": 0.0, "RPBE": 75.0}, {"member": "H2O", "note": "MoCl4 leaves as fast as its vapour pressure in the model allows at 50 °C in optB88-vdW. That rate is an upper bound, and the pressure can be several powers of ten off, so any etching, onset or end of growth there is unsure. Up to 400 °C the film is etched as MoCl4 in only some functionals (375 °C in RPBE), so that may be their error. Up to 400 °C the film is etched as MoO2Cl2 in only some functionals (400 °C in RPBE), so that may be their error. Near or below the simulated amounts of O*, DFT's layers rebuild the face or react, so their saturation is unsure, and a real face may go on reacting.", "rev-vdW-DF2": 0.0, "r²SCAN+rVV10": 0.0, "optB88-vdW": 0.0, "RPBE": 0.0}, {"member": "HCHO", "note": "MoCl4 leaves as fast as its vapour pressure in the model allows at 50 °C in optB88-vdW. That rate is an upper bound, and the pressure can be several powers of ten off, so any etching, onset or end of growth there is unsure. Near or below the simulated amounts of O*, DFT's layers rebuild the face or react, so their saturation is unsure, and a real face may go on reacting.", "rev-vdW-DF2": 0.0, "r²SCAN+rVV10": 0.0, "optB88-vdW": 0.0, "RPBE": 0.0}, {"member": "HCOOH", "note": "MoCl4 leaves as fast as its vapour pressure in the model allows at 50 °C in optB88-vdW. That rate is an upper bound, and the pressure can be several powers of ten off, so any etching, onset or end of growth there is unsure. Up to 400 °C the film is etched as MoCl4 in only some functionals (375 °C in RPBE), so that may be their error. Up to 400 °C the film is etched as MoO2Cl2 in only some functionals (400 °C in RPBE), so that may be their error.", "rev-vdW-DF2": 0.0, "r²SCAN+rVV10": 0.0, "optB88-vdW": 0.0, "RPBE": 0.0}, {"member": "HI and then H2", "note": "With shared crowding, 0 K. At 350 °C rev-vdW-DF2 favours solid MoCl2 after MoCl5, by 0.40 eV an atom. The model keeps such atoms on top, for another dose to remove, so a real film may be less pure, or that solid. MoCl4 leaves as fast as its vapour pressure in the model allows at 50 °C in optB88-vdW. That rate is an upper bound, and the pressure can be several powers of ten off, so any etching, onset or end of growth there is unsure.", "rev-vdW-DF2": 150.0, "r²SCAN+rVV10": 125.0, "optB88-vdW": 125.0, "RPBE": 175.0}, {"member": "N2H4", "note": "MoCl4 leaves as fast as its vapour pressure in the model allows at 50 °C in optB88-vdW. That rate is an upper bound, and the pressure can be several powers of ten off, so any etching, onset or end of growth there is unsure. Up to 400 °C the film is etched as MoCl4 in only some functionals (375 to 400 °C in RPBE), so that may be their error. Near or below the simulated amounts of NH* and N*, DFT's layers rebuild the face or react, so their saturation is unsure, and a real face may go on reacting.", "rev-vdW-DF2": 0.0, "r²SCAN+rVV10": 0.0, "optB88-vdW": 0.0, "RPBE": 0.0}, {"member": "NH3", "note": "MoCl4 leaves as fast as its vapour pressure in the model allows at 50 °C in optB88-vdW. That rate is an upper bound, and the pressure can be several powers of ten off, so any etching, onset or end of growth there is unsure. Up to 400 °C the film is etched as MoCl4 in only some functionals (375 to 400 °C in RPBE), so that may be their error.", "rev-vdW-DF2": 0.0, "r²SCAN+rVV10": 0.0, "optB88-vdW": 0.0, "RPBE": 0.0}, {"member": "NH3 and then H2", "note": "MoCl4 leaves as fast as its vapour pressure in the model allows at 50 °C in optB88-vdW. That rate is an upper bound, and the pressure can be several powers of ten off, so any etching, onset or end of growth there is unsure.", "rev-vdW-DF2": 0.0, "r²SCAN+rVV10": 0.0, "optB88-vdW": 0.0, "RPBE": 25.0}, {"member": "O2", "note": "MoCl4 leaves as fast as its vapour pressure in the model allows at 50 °C in optB88-vdW. That rate is an upper bound, and the pressure can be several powers of ten off, so any etching, onset or end of growth there is unsure. Near or below the simulated amounts of O*, DFT's layers rebuild the face or react, so their saturation is unsure, and a real face may go on reacting.", "rev-vdW-DF2": 0.0, "r²SCAN+rVV10": 0.0, "optB88-vdW": 0.0, "RPBE": 0.0}, {"member": "O2 and then CH3OH", "note": "MoCl4 leaves as fast as its vapour pressure in the model allows at 50 °C in optB88-vdW. That rate is an upper bound, and the pressure can be several powers of ten off, so any etching, onset or end of growth there is unsure. Near or below the simulated amounts of O*, DFT's layers rebuild the face or react, so their saturation is unsure, and a real face may go on reacting.", "rev-vdW-DF2": 0.0, "r²SCAN+rVV10": 0.0, "optB88-vdW": 0.0, "RPBE": 0.0}, {"member": "O2 and then H2", "note": "MoCl4 leaves as fast as its vapour pressure in the model allows at 50 °C in optB88-vdW. That rate is an upper bound, and the pressure can be several powers of ten off, so any etching, onset or end of growth there is unsure. Near or below the simulated amounts of O*, DFT's layers rebuild the face or react, so their saturation is unsure, and a real face may go on reacting.", "rev-vdW-DF2": 0.0, "r²SCAN+rVV10": 0.0, "optB88-vdW": 0.0, "RPBE": 0.0}, {"member": "O2 and then NH3", "note": "MoCl4 leaves as fast as its vapour pressure in the model allows at 50 °C in optB88-vdW. That rate is an upper bound, and the pressure can be several powers of ten off, so any etching, onset or end of growth there is unsure. Near or below the simulated amounts of O*, DFT's layers rebuild the face or react, so their saturation is unsure, and a real face may go on reacting.", "rev-vdW-DF2": 0.0, "r²SCAN+rVV10": 0.0, "optB88-vdW": 0.0, "RPBE": 0.0}, {"member": "Si2H6", "note": "With shared crowding, 0 K. At 400 °C rev-vdW-DF2 favours solid MoCl2 after MoCl5, by 0.37 eV an atom; and MoSi2 after Si2H6, by 0.58 eV an atom. The model keeps such atoms on top, for another dose to remove, so a real film may be less pure, or that solid. MoCl4 leaves as fast as its vapour pressure in the model allows at 50 to 75 °C in optB88-vdW. That rate is an upper bound, and the pressure can be several powers of ten off, so any etching, onset or end of growth there is unsure. ", "rev-vdW-DF2": 50.0, "r²SCAN+rVV10": 0.0, "optB88-vdW": 100.0, "RPBE": 25.0}, {"member": "SiH(CH3)3", "note": "MoCl4 leaves as fast as its vapour pressure in the model allows at 50 °C in optB88-vdW. That rate is an upper bound, and the pressure can be several powers of ten off, so any etching, onset or end of growth there is unsure. Near or below the simulated amounts of C*, DFT's layers rebuild the face or react, so their saturation is unsure, and a real face may go on reacting.", "rev-vdW-DF2": 0.0, "r²SCAN+rVV10": 0.0, "optB88-vdW": 0.0, "RPBE": 0.0}, {"member": "SiH4", "note": "With shared crowding, 0 K. At 250 °C rev-vdW-DF2 favours solid MoCl2 after MoCl5, by 0.47 eV an atom; and Si after SiH4, by 2.67 eV an atom. The model keeps such atoms on top, for another dose to remove, so a real film may be less pure, or that solid. MoCl4 leaves as fast as its vapour pressure in the model allows at 50 to 75 °C in optB88-vdW. That rate is an upper bound, and the pressure can be several powers of ten off, so any etching, onset or end of growth there is unsure. ", "rev-vdW-DF2": 350.0, "r²SCAN+rVV10": 350.0, "optB88-vdW": 325.0, "RPBE": 350.0}, {"member": "Zn(C2H5)2", "note": "MoCl4 or Zn leaves as fast as its vapour pressure in the model allows at 275 to 300 °C in r²SCAN+rVV10; 50 °C in optB88-vdW. That rate is an upper bound, and the pressure can be several powers of ten off, so any etching, onset or end of growth there is unsure.", "rev-vdW-DF2": 0.0, "r²SCAN+rVV10": 0.0, "optB88-vdW": 0.0, "RPBE": 0.0}, {"member": "chd", "note": "MoCl4 leaves as fast as its vapour pressure in the model allows at 50 °C in optB88-vdW. That rate is an upper bound, and the pressure can be several powers of ten off, so any etching, onset or end of growth there is unsure. Up to 400 °C the film is etched as MoCl4 in only some functionals (400 °C in RPBE), so that may be their error.", "rev-vdW-DF2": 0.0, "r²SCAN+rVV10": 0.0, "optB88-vdW": 0.0, "RPBE": 0.0}], "agreement": {"margin": 25.0, "all methods but RPBE": {"on_each_member's_sign": {"agree": 3, "disagree": 0, "too_close_to_tell": 23}, "on_each_pair's_order": {"agree": 69, "disagree": 0, "too_close_to_tell": 256}}, "all methods": {"on_each_member's_sign": {"agree": 3, "disagree": 0, "too_close_to_tell": 23}, "on_each_pair's_order": {"agree": 69, "disagree": 1, "too_close_to_tell": 255}}, "r²SCAN+rVV10 against rev-vdW-DF2": {"on_each_member's_sign": {"agree": 3, "disagree": 0, "too_close_to_tell": 23}, "on_each_pair's_order": {"agree": 71, "disagree": 0, "too_close_to_tell": 254}, "mean_difference": -3.85, "mean_absolute_difference_as_percent_of_the_mean_size": 14.3, "mean_absolute_difference_in_changes_between_members_as_percent_of_their_mean_size": 14.4}, "optB88-vdW against rev-vdW-DF2": {"on_each_member's_sign": {"agree": 4, "disagree": 0, "too_close_to_tell": 22}, "on_each_pair's_order": {"agree": 91, "disagree": 0, "too_close_to_tell": 234}, "mean_difference": -0.962, "mean_absolute_difference_as_percent_of_the_mean_size": 17.9, "mean_absolute_difference_in_changes_between_members_as_percent_of_their_mean_size": 18.3}, "RPBE against rev-vdW-DF2": {"on_each_member's_sign": {"agree": 3, "disagree": 0, "too_close_to_tell": 23}, "on_each_pair's_order": {"agree": 71, "disagree": 1, "too_close_to_tell": 253}, "mean_difference": 6.73, "mean_absolute_difference_as_percent_of_the_mean_size": 32.1, "mean_absolute_difference_in_changes_between_members_as_percent_of_their_mean_size": 31.1}}}]}